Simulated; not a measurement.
{"formula": "GdRhPt", "space_group": "Imma", "property": "orbital make-up of the electronic states", "method": {"name": "r²SCAN, with Löwdin's projections of the states", "program": "our DFT code", "known_error": "In our tests on 61 crystals, our DFT code and VASP agreed within 0.05 eV on a centre and 1 point on a share nine times in ten, but another choice of orbitals often changes a share by 10 to 60% of itself, and typically moves a centre by 0.1 eV, or by 0.3 for an early metal's d and 0.7 for a metal's p."}, "notes": ["Our DFT code projects the states on free atoms' orbitals, made orthogonal by Löwdin's method, and our own script averages over energy, so counts and shares are approximate.", "A shell's centre is the mean energy of the middle 80% of its filled states, over all its element's atoms, and its marks are the means around their 10% and 90% points. Its count includes its share of the bonds, so a formally empty shell has one too.", "r²SCAN puts Gd's filled 4f states about 3 eV too high, and its empty ones too low.", "Energies are from the Fermi level, and states are counted down to −12 eV, or −17 for Gd 5d. A shell may have gaps between its marks, so its centre is a mean and needn't be a level. Weight in a distant band can pull a mark far out, and the centre too.", "Densities of states are of both spins, and are converged to about 5%, except beside narrow peaks and in dips. Those at the Fermi level are averaged over about 0.1 eV, so beside a steep edge they take in its tail.", "The rest of the states lies in shells that aren't named, such as most elements' outer s, or in no orbital, as between the atoms. Most metals' empty p shells aren't projected on, so their neighbours' counts and shares take in part of that weight.", "The d shell of Gd is wide enough to take in part of the neighbours' states, so its weight in the filled states and at the Fermi level can be too high.", "These states are calculated without spin–orbit coupling, which would split Gd 4f and Pt 5d.", "The remaining notes are on the crystal's structure and ground state.", "r²SCAN can choose the wrong magnetic order in a metal."], "structure": {"cell": {"a": 5.371, "b": 5.368, "c": 7.607}, "sites": [["Gd", "4e", 0, 0.25, 0.6261], ["Rh", "4a", 0, 0, 0], ["Pt", "4c", 0.25, 0.25, 0.25]], "relaxed_in": "r²SCAN", "starting_structure": "a guess, made by putting other elements into another crystal's structure, and relaxing or resizing it with learned potentials"}, "values": {"filled_shells": {"Gd 5d": {"electrons_per_atom": 2.1, "centre_eV": -2.99, "lower_mark_eV": -5.4, "upper_mark_eV": -0.6}, "Gd 4f": {"electrons_per_atom": 7.1, "centre_eV": -5.46, "lower_mark_eV": -5.6, "upper_mark_eV": -5.3}, "Rh 4d": {"electrons_per_atom": 8.3, "centre_eV": -2.53, "lower_mark_eV": -4.9, "upper_mark_eV": -0.8}, "Pt 5d": {"electrons_per_atom": 8.9, "centre_eV": -3.81, "lower_mark_eV": -5.5, "upper_mark_eV": -1.5}}, "states_at_the_fermi_level_per_eV_per_atom": 0.76, "mean_states_per_eV_per_atom_in_ranges_from_the_fermi_level": {"−1.5 to 0 eV": 0.84, "−0.3 to 0 eV": 0.61, "0 to 0.3 eV": 0.88, "0 to 1.5 eV": 0.85}, "shares_at_the_fermi_level_percent": {"Rh 4d": 35, "Gd 5d": 25, "Pt 5d": 19, "Gd 4f": 2, "the rest": 18}, "states_at_the_fermi_level_per_eV_per_atom_of_its_element": {"Gd 5d": 0.58, "Gd 4f": 0.039, "Rh 4d": 0.81, "Pt 5d": 0.44}}, "ground_state": {"method": "r²SCAN", "program": "our DFT code", "energy_above_hull_meV_per_atom": 1, "magnetic_order": "ferromagnetic"}, "notes_on_the_results": {"notes": ["Within 1.5 eV of the Fermi level the density of states, per eV and atom and averaged over about 0.1 eV, is highest (4.08) at the upper end of that range. Within 1.5 eV of the Fermi level it is lowest (0.41) at +0.60 eV."]}, "run_times": {"this_property": ["Our DFT code, r²SCAN single point with density of states (6 atoms, 9×9×9 k-mesh, 17×17×17 k-mesh for the density of states, spin-polarised): 95 s on 16 vCPUs (Intel Xeon)."]}}